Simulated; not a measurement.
{"material": "P4₂/nmc HfO₂(001) on P-3m1 Nd₂O₃(01-11)", "family": "junctions of semiconductors and insulators", "design": {"substrate": "Nd2O3", "film": "HfO2 P4_2/nmc", "fit": 1}, "method": "One abrupt interface between two stoichiometric slabs in vacuum, at 0 K, with the film strained to the substrate. Indices are on the axes of each space group's standard setting. Each crystal was relaxed beforehand in r²SCAN+rVV10 in VASP. The learned potential PET-MAD ranked its faces and endings, and with D3 chose the arrangement, and but for magnetic metals and some other magnets set the film's thinning and inner displacements and each slab's far face, which DFT holds as they are. r²SCAN+rVV10 in our DFT code (PAW, 480 eV, dipole correction) relaxed up to 6 Å on each side of the interface, and the same atoms of each slab alone, for up to three pairs of endings. The values are those of the pair with the highest work of separation less the cost of its two cuts, which is the potential's less what the bare slabs gain in DFT. Band edges are those of the unstrained bulk crystals in HSE06, plus any spin–orbit shift from r²SCAN in VASP, lined up by the atoms' potentials in each slab's middle, and followed to the interface along any field there.", "check_against_measurements": {"summary": "The valence offsets were compared with published measurements on 103 pairs, whatever face was measured, and the conduction offsets on 40, many of them derived from measured gaps. They were 0.91 and 0.93 eV off (root mean square). Half of the valence offsets were within 0.38 eV, but 19 missed by over 1 eV, and the worst by 3.9 eV. Sorted afterwards, those with a face that is said to be made neutral by a partly filled plane, or with a warning of a field, did no better than predicting no change, and those with a gap of over 6 eV were about 1.2 eV off. The work and the dipole are unchecked. About a fifth of the library was added after this comparison: most of its magnets, ordered alloys and semimetals, every crystal of over 24 atoms, and those with Pr, Nd or a noble gas.", "properties": {"valence offset": {"bar": "missed, with a mean error in a change of 0.92 eV, against a bar of 0.35 and 1.76 for predicting no change", "least_change_taken_as_resolved": "0.95 eV"}, "conduction offset": {"bar": "missed, with a mean error in a change of 0.70 eV, against a bar of 0.35 and 1.42 for predicting no change", "least_change_taken_as_resolved": "0.95 eV"}}}, "warnings": ["The 4f electrons of Nd are held in the core, as for a trivalent atom, by pslibrary's PAW files with an added f projector that was set by agreement with VASP.", "In real Nd₂O₃, 4f levels can lie inside this gap, which may then be narrower by half an eV or more, and neither code has them.", "Nothing tests how far the two crystals would react in time, or whether this interface could be grown. Other faces, endings or oxygen contents can give very different values."], "caution": "Some of these results are doubtful; see the notes after them.", "substrate": {"formula": "Nd2O3", "space_group": "P-3m1", "lattice_lengths_A": [3.841, 3.841, 5.984], "face": "(01-11)", "cells_in_the_ending": 1, "outer_planes_before_relaxing": "O, NdO at 0.8 Å, Nd at 1.2 Å, O at 1.8 Å", "on_the_relaxed_bare_face": "each element's outermost atom lies at a depth of 0.0 Å for O and 0.7 Å for Nd", "hse06_gap_eV": 5.27, "r2scan_rvv10_gap_without_spin_orbit_coupling_eV": 4.22, "spin_orbit_coupling_included": true, "bare_ionisation_energy_eV": 6.21, "bare_electron_affinity_eV": 0.94}, "film": {"formula": "HfO2", "space_group": "P4_2/nmc", "lattice_lengths_A": [3.564, 3.564, 5.152], "face": "(001)", "cells_in_the_ending": 1, "outer_planes_before_relaxing": "O, Hf at 1.0 Å, O at 2.1 Å, O at 2.6 Å", "on_the_relaxed_bare_face": "each element's outermost atom lies at a depth of 0.0 Å for O and 0.8 Å for Hf", "note": "The lattice lengths are the unstrained crystal's, and the bare levels the strained film's.", "hse06_gap_eV": 6.3, "r2scan_rvv10_gap_without_spin_orbit_coupling_eV": 5.16, "spin_orbit_coupling_included": true, "bare_ionisation_energy_eV": 8.86, "bare_electron_affinity_eV": 2.55}, "fit": "6 cells of HfO₂(001) on 3 of Nd₂O₃(01-11), with [010] along [1-213], in 78.9 Å² and 231 atoms; the film is strained by +4.7% and −1.1% in the plane and −0.4% along its normal", "values": {"valence_offset_eV": -1.02, "conduction_offset_eV": 0.02, "work_of_separation_J_per_m2": 2.26, "shortest_distance_across_A": 2.0, "interface_dipole_eV": 1.63, "alignment": "between types I and II, as the two conduction edges are nearly level"}, "standard_errors": {}, "definitions": {"valence_offset_eV": "The film's valence edge less the substrate's.", "conduction_offset_eV": "The film's conduction edge less the substrate's.", "work_of_separation_J_per_m2": "The energy to part the interface into two relaxed slabs, with the film still strained.", "shortest_distance_across_A": "The shortest distance between an atom of the substrate and one of the film.", "interface_dipole_eV": "How far joining raises the film's levels against the substrate's, from where a common vacuum level puts them."}, "search": ["the learned potential PET-MAD, with D3's dispersion, relaxed 32 placings, and has a work of separation of 2.13 J/m² for this one", "Nd₂O₃ ends, before relaxing and in one cell of its face, in O, NdO at 0.8 Å, Nd at 1.2 Å, O at 1.8 Å", "HfO₂ ends, before relaxing and in one cell of its face, in O, Hf at 1.0 Å, O at 2.1 Å, O at 2.6 Å", "the potential has no spin, and was given La in place of Nd"], "other_endings": [], "bonding": "shortest distance across 2.00 Å (Hf–O, the film's atom first); contacts within 1.17 times their covalent radii and 0.7 Å of both atoms' shortest: Hf–O 6.3 per nm² at 2.00–2.37 Å, O–Nd 12.7 per nm² at 2.32–2.68 Å", "structure": {"cell_A": [[-1.921, 6.846, 0.0], [-11.524, 0.0, 0.0], [0.0, 0.0, 51.84]], "symbols": "O Nd O Nd O O Nd O Nd O O Nd O Nd O O Nd O Nd O O Nd O Nd O O Nd O Nd O O Nd O Nd O O Nd O Nd O O Nd O Nd O O Nd O Nd O O Nd O Nd O O Nd O Nd O O Nd O Nd O O Nd O Nd O O Nd O Nd O O Nd O Nd O O Nd O Nd O O Nd O Nd O O Nd O Nd O O Nd O Nd O O Nd O Nd O O Hf O O Hf O O Hf O O Hf O O Hf O O Hf O O Hf O O Hf O O Hf O O Hf O O Hf O O Hf O O Hf O O Hf O O Hf O O Hf O O Hf O O Hf O O Hf O O Hf O O Hf O O Hf O O Hf O O Hf O O Hf O O Hf O O Hf O O Hf O O Hf O O Hf O O Hf O O Hf O O Hf O O Hf O O Hf O O Hf O O Hf O O Hf O O Hf O O Hf O O Hf O O Hf O", "substrate_atoms": 105, "positions_from_the_learned_potential_A": [[-5.76, 5.88, 6.75], [-3.84, 4.71, 7.39], [-5.76, 2.78, 7.78], [-3.84, 1.03, 7.91], [-3.84, 6.77, 8.62], [-3.84, 4.23, 9.68], [-5.76, 3.06, 10.37], [-3.84, 1.26, 10.56], [-3.84, 6.3, 10.91], [-5.76, 5.15, 11.58], [-5.76, 2.55, 12.74], [-3.84, 1.45, 13.4], [-3.84, 6.47, 13.65], [-5.76, 4.64, 13.9], [-3.84, 3.54, 14.56], [-3.84, 0.93, 15.65], [-3.84, 6.68, 16.3], [-5.76, 4.85, 16.55], [-3.84, 3.02, 16.81], [-5.76, 1.92, 17.46], [-3.84, 6.16, 18.55], [-5.76, 5.06, 19.21], [-3.84, 3.23, 19.46], [-5.76, 1.4, 19.71], [-3.84, 0.3, 20.37], [-5.79, 4.56, 21.52], [-3.87, 3.39, 22.23], [-5.84, 1.69, 22.45], [-5.73, 6.66, 22.7], [-3.76, 5.45, 23.27], [-3.96, 2.96, 24.67], [-6.11, 2.1, 25.58], [-7.62, 0.2, 25.23], [-3.63, 5.12, 25.59], [-5.69, 4.22, 26.88], [-1.92, 5.88, 6.75], [-11.53, 4.71, 7.39], [-1.92, 2.78, 7.78], [-11.52, 1.03, 7.91], [-11.52, 6.77, 8.62], [-11.52, 4.23, 9.68], [-1.92, 3.06, 10.37], [-11.52, 1.26, 10.56], [-11.52, 6.3, 10.91], [-1.92, 5.15, 11.58], [-1.92, 2.55, 12.74], [-11.52, 1.45, 13.4], [-11.52, 6.47, 13.65], [-1.92, 4.64, 13.9], [-11.52, 3.54, 14.56], [-11.52, 0.93, 15.65], [-11.52, 6.68, 16.3], [-1.92, 4.85, 16.55], [-11.52, 3.02, 16.81], [-1.92, 1.92, 17.46], [-11.52, 6.16, 18.55], [-1.92, 5.06, 19.21], [-11.52, 3.23, 19.46], [-1.92, 1.4, 19.71], [-11.52, 0.3, 20.37], [-1.84, 4.5, 21.52], [-11.47, 3.4, 22.34], [-1.94, 1.64, 22.67], [-13.34, 6.63, 22.71], [-11.47, 5.47, 23.55], [-11.46, 2.9, 24.7], [-2.0, 1.74, 25.18], [-5.45, 6.73, 25.15], [-11.16, 4.93, 25.86], [-1.53, 4.28, 27.11], [-9.6, 5.88, 6.75], [-7.68, 4.71, 7.39], [-9.6, 2.78, 7.78], [-7.68, 1.03, 7.91], [-7.68, 6.77, 8.62], [-7.68, 4.23, 9.68], [-9.6, 3.06, 10.37], [-7.68, 1.26, 10.56], [-7.68, 6.3, 10.91], [-9.6, 5.15, 11.58], [-9.6, 2.55, 12.74], [-7.68, 1.45, 13.4], [-7.68, 6.47, 13.65], [-9.6, 4.64, 13.9], [-7.68, 3.54, 14.56], [-7.68, 0.93, 15.65], [-7.68, 6.68, 16.3], [-9.6, 4.85, 16.55], [-7.68, 3.02, 16.81], [-9.6, 1.92, 17.46], [-7.68, 6.16, 18.55], [-9.6, 5.06, 19.21], [-7.68, 3.23, 19.46], [-9.6, 1.4, 19.71], [-7.68, 0.3, 20.37], [-9.61, 4.58, 21.55], [-7.72, 3.45, 22.33], [-9.59, 1.6, 22.37], [-9.6, 6.72, 22.72], [-7.65, 5.59, 23.41], [-7.92, 3.19, 24.76], [-9.69, 1.6, 25.69], [-0.1, 0.08, 25.25], [-7.5, 5.47, 25.72], [-9.15, 4.95, 27.26], [-6.4, 6.2, 45.09], [-4.97, 1.07, 44.14], [-3.19, 1.6, 43.28], [-6.38, 6.15, 42.49], [-4.65, 6.75, 41.59], [-2.94, 1.7, 40.6], [-6.06, 6.31, 39.93], [-4.75, 1.13, 38.94], [-2.99, 1.7, 37.94], [-6.19, 6.27, 37.4], [-4.43, 6.84, 36.4], [-2.99, 1.71, 35.36], [-6.19, 6.27, 34.85], [-4.75, 1.13, 33.8], [-2.99, 1.7, 32.82], [-6.2, 6.27, 32.25], [-4.43, 6.81, 31.39], [-2.76, 1.68, 30.28], [-5.97, 6.29, 29.65], [-4.3, 1.24, 28.8], [-2.73, 1.78, 27.6], [-5.44, 2.77, 45.09], [-5.93, 4.49, 44.14], [-4.15, 5.03, 43.28], [-5.42, 2.73, 42.49], [-3.69, 3.32, 41.59], [-3.9, 5.12, 40.6], [-5.1, 2.88, 39.93], [-5.71, 4.56, 38.94], [-3.95, 5.13, 37.94], [-5.23, 2.84, 37.4], [-3.47, 3.42, 36.4], [-3.95, 5.13, 35.36], [-5.23, 2.85, 34.85], [-5.71, 4.56, 33.8], [-3.96, 5.15, 32.84], [-5.21, 2.87, 32.16], [-3.42, 3.4, 31.28], [-3.68, 5.25, 30.33], [-4.71, 3.06, 29.5], [-5.06, 4.82, 28.69], [-3.6, 5.83, 27.84], [-8.97, 1.63, 45.09], [-9.45, 3.35, 44.14], [-7.67, 3.89, 43.28], [-8.94, 1.59, 42.49], [-7.22, 2.18, 41.59], [-7.42, 3.98, 40.6], [-8.63, 1.74, 39.93], [-9.23, 3.42, 38.94], [-7.47, 3.99, 37.94], [-8.75, 1.7, 37.4], [-6.99, 2.28, 36.4], [-7.47, 3.99, 35.36], [-8.75, 1.71, 34.85], [-9.23, 3.42, 33.8], [-7.46, 3.98, 32.75], [-8.79, 1.73, 32.31], [-7.08, 2.25, 31.29], [-7.4, 3.93, 30.09], [-8.62, 1.54, 29.82], [-9.12, 3.47, 28.73], [-8.02, 2.19, 27.45], [-9.93, 5.05, 45.09], [-10.41, 6.77, 44.14], [-6.71, 0.46, 43.28], [-9.9, 5.01, 42.49], [-8.18, 5.6, 41.59], [-6.46, 0.55, 40.6], [-9.59, 5.17, 39.93], [-10.19, 6.84, 38.94], [-6.51, 0.56, 37.94], [-9.71, 5.13, 37.4], [-7.95, 5.7, 36.4], [-6.51, 0.56, 35.36], [-9.71, 5.13, 34.85], [-10.19, 6.84, 33.8], [-6.53, 0.59, 32.75], [-9.67, 5.13, 32.25], [-7.99, 5.69, 31.18], [-6.15, 0.81, 30.13], [-9.4, 5.47, 29.68], [-7.68, 0.29, 28.44], [-5.73, 0.6, 27.49], [-0.96, 0.49, 45.09], [-1.44, 2.21, 44.14], [-11.2, 2.74, 43.28], [-0.94, 0.45, 42.49], [-10.74, 1.04, 41.59], [-10.94, 2.84, 40.6], [-0.62, 0.6, 39.93], [-1.23, 2.28, 38.94], [-10.99, 2.85, 37.94], [-0.75, 0.56, 37.4], [-10.51, 1.13, 36.4], [-10.99, 2.85, 35.36], [-0.75, 0.56, 34.85], [-1.23, 2.28, 33.8], [-11.01, 2.87, 32.79], [-0.7, 0.59, 32.17], [-10.46, 1.2, 31.13], [-10.63, 3.09, 30.2], [-0.27, 0.87, 29.35], [-1.05, 2.55, 28.52], [-10.79, 2.81, 27.54], [-1.92, 3.91, 45.09], [-2.4, 5.63, 44.14], [-12.16, 6.17, 43.28], [-1.9, 3.87, 42.49], [-11.7, 4.46, 41.59], [-11.9, 6.26, 40.6], [-1.58, 4.02, 39.93], [-2.19, 5.7, 38.94], [-11.95, 6.27, 37.94], [-1.71, 3.99, 37.4], [-11.47, 4.56, 36.4], [-11.95, 6.27, 35.36], [-1.71, 3.99, 34.85], [-2.19, 5.7, 33.8], [-11.92, 6.22, 32.85], [-1.72, 3.98, 32.3], [-11.5, 4.57, 31.37], [-12.01, 6.21, 30.33], [-1.51, 4.03, 29.74], [-1.67, 5.83, 28.64], [-11.5, 6.59, 27.66]], "relaxed_positions_A": [[-5.76, 5.88, 6.75], [-3.84, 4.71, 7.39], [-5.76, 2.78, 7.78], [-3.84, 1.03, 7.91], [-3.84, 6.77, 8.62], [-3.84, 4.23, 9.68], [-5.76, 3.06, 10.37], [-3.84, 1.26, 10.56], [-3.84, 6.3, 10.91], [-5.76, 5.15, 11.58], [-5.76, 2.55, 12.74], [-3.84, 1.45, 13.4], [-3.84, 6.47, 13.65], [-5.76, 4.64, 13.9], [-3.84, 3.54, 14.56], [-3.84, 0.93, 15.65], [-3.84, 6.68, 16.3], [-5.76, 4.85, 16.55], [-3.84, 3.02, 16.81], [-5.76, 1.92, 17.46], [-3.84, 6.16, 18.55], [-5.76, 5.06, 19.21], [-3.84, 3.23, 19.46], [-5.76, 1.4, 19.71], [-3.84, 0.3, 20.37], [-5.78, 4.49, 21.45], [-3.86, 3.39, 22.14], [-5.91, 1.71, 22.55], [-5.7, 6.57, 22.58], [-3.75, 5.45, 23.12], [-3.93, 2.96, 24.52], [-6.11, 2.1, 25.27], [-7.62, 0.17, 25.07], [-3.66, 5.11, 25.39], [-5.71, 4.2, 26.61], [-1.92, 5.88, 6.75], [-11.53, 4.71, 7.39], [-1.92, 2.78, 7.78], [-11.52, 1.03, 7.91], [-11.52, 6.77, 8.62], [-11.52, 4.23, 9.68], [-1.92, 3.06, 10.37], [-11.52, 1.26, 10.56], [-11.52, 6.3, 10.91], [-1.92, 5.15, 11.58], [-1.92, 2.55, 12.74], [-11.52, 1.45, 13.4], [-11.52, 6.47, 13.65], [-1.92, 4.64, 13.9], [-11.52, 3.54, 14.56], [-11.52, 0.93, 15.65], [-11.52, 6.68, 16.3], [-1.92, 4.85, 16.55], [-11.52, 3.02, 16.81], [-1.92, 1.92, 17.46], [-11.52, 6.16, 18.55], [-1.92, 5.06, 19.21], [-11.52, 3.23, 19.46], [-1.92, 1.4, 19.71], [-11.52, 0.3, 20.37], [-1.85, 4.46, 21.46], [-11.46, 3.4, 22.22], [-1.98, 1.61, 22.51], [-13.32, 6.56, 22.61], [-11.46, 5.45, 23.42], [-11.47, 2.86, 24.5], [-1.98, 1.71, 24.93], [-5.44, 6.7, 24.99], [-11.13, 4.88, 25.66], [-1.52, 4.26, 26.83], [-9.6, 5.88, 6.75], [-7.68, 4.71, 7.39], [-9.6, 2.78, 7.78], [-7.68, 1.03, 7.91], [-7.68, 6.77, 8.62], [-7.68, 4.23, 9.68], [-9.6, 3.06, 10.37], [-7.68, 1.26, 10.56], [-7.68, 6.3, 10.91], [-9.6, 5.15, 11.58], [-9.6, 2.55, 12.74], [-7.68, 1.45, 13.4], [-7.68, 6.47, 13.65], [-9.6, 4.64, 13.9], [-7.68, 3.54, 14.56], [-7.68, 0.93, 15.65], [-7.68, 6.68, 16.3], [-9.6, 4.85, 16.55], [-7.68, 3.02, 16.81], [-9.6, 1.92, 17.46], [-7.68, 6.16, 18.55], [-9.6, 5.06, 19.21], [-7.68, 3.23, 19.46], [-9.6, 1.4, 19.71], [-7.68, 0.3, 20.37], [-9.62, 4.54, 21.47], [-7.72, 3.45, 22.22], [-9.58, 1.56, 22.36], [-9.6, 6.67, 22.63], [-7.64, 5.58, 23.24], [-7.97, 3.22, 24.59], [-9.68, 1.57, 25.41], [-0.13, 0.05, 25.07], [-7.47, 5.46, 25.5], [-9.14, 5.0, 27.03], [-6.38, 6.14, 44.78], [-4.94, 1.02, 43.83], [-3.17, 1.55, 42.97], [-6.35, 6.1, 42.18], [-4.63, 6.69, 41.28], [-2.91, 1.64, 40.29], [-6.04, 6.25, 39.62], [-4.72, 1.08, 38.62], [-2.96, 1.65, 37.63], [-6.16, 6.21, 37.08], [-4.4, 6.79, 36.09], [-2.96, 1.65, 35.05], [-6.16, 6.22, 34.53], [-4.72, 1.08, 33.49], [-2.96, 1.64, 32.53], [-6.19, 6.24, 31.96], [-4.41, 6.78, 31.1], [-2.73, 1.63, 29.98], [-5.98, 6.26, 29.37], [-4.25, 1.2, 28.46], [-2.66, 1.75, 27.3], [-5.42, 2.72, 44.78], [-5.9, 4.44, 43.83], [-4.13, 4.97, 42.97], [-5.39, 2.68, 42.18], [-3.67, 3.27, 41.28], [-3.87, 5.06, 40.29], [-5.08, 2.83, 39.62], [-5.68, 4.5, 38.62], [-3.92, 5.07, 37.63], [-5.2, 2.79, 37.08], [-3.44, 3.36, 36.09], [-3.92, 5.07, 35.05], [-5.2, 2.79, 34.53], [-5.68, 4.5, 33.49], [-3.94, 5.12, 32.56], [-5.17, 2.83, 31.85], [-3.39, 3.36, 30.97], [-3.7, 5.19, 30.07], [-4.67, 3.0, 29.19], [-5.09, 4.76, 28.43], [-3.62, 5.78, 27.62], [-8.94, 1.58, 44.78], [-9.42, 3.3, 43.83], [-7.65, 3.83, 42.97], [-8.91, 1.54, 42.18], [-7.19, 2.13, 41.28], [-7.4, 3.92, 40.29], [-8.6, 1.69, 39.62], [-9.2, 3.36, 38.62], [-7.44, 3.93, 37.63], [-8.72, 1.65, 37.08], [-6.96, 2.22, 36.09], [-7.44, 3.93, 35.05], [-8.72, 1.65, 34.53], [-9.2, 3.36, 33.49], [-7.43, 3.9, 32.46], [-8.78, 1.67, 32.01], [-7.08, 2.21, 30.98], [-7.37, 3.92, 29.77], [-8.61, 1.51, 29.52], [-9.09, 3.44, 28.43], [-8.0, 2.17, 27.18], [-9.9, 5.0, 44.78], [-10.38, 6.72, 43.83], [-6.69, 0.41, 42.97], [-9.87, 4.96, 42.18], [-8.15, 5.55, 41.28], [-6.43, 0.5, 40.29], [-9.56, 5.11, 39.62], [-10.16, 6.79, 38.62], [-6.48, 0.51, 37.63], [-9.68, 5.07, 37.08], [-7.92, 5.64, 36.09], [-6.48, 0.51, 35.05], [-9.68, 5.07, 34.53], [-10.16, 6.79, 33.49], [-6.51, 0.56, 32.44], [-9.62, 5.1, 31.96], [-7.97, 5.69, 30.84], [-6.13, 0.79, 29.8], [-9.43, 5.47, 29.42], [-7.65, 0.25, 28.07], [-5.67, 0.6, 27.15], [-0.94, 0.44, 44.78], [-1.42, 2.16, 43.83], [-11.17, 2.69, 42.97], [-0.91, 0.4, 42.18], [-10.71, 0.99, 41.28], [-10.92, 2.78, 40.29], [-0.6, 0.55, 39.62], [-1.2, 2.22, 38.62], [-10.96, 2.79, 37.63], [-0.72, 0.51, 37.08], [-10.48, 1.08, 36.09], [-10.96, 2.79, 35.05], [-0.72, 0.51, 34.53], [-1.2, 2.22, 33.49], [-10.99, 2.84, 32.49], [-0.67, 0.55, 31.87], [-10.43, 1.19, 30.79], [-10.6, 3.08, 29.9], [-0.25, 0.87, 29.04], [-1.02, 2.55, 28.2], [-10.74, 2.82, 27.24], [-1.9, 3.86, 44.78], [-2.38, 5.58, 43.83], [-12.13, 6.11, 42.97], [-1.87, 3.82, 42.18], [-11.67, 4.41, 41.28], [-11.88, 6.21, 40.29], [-1.56, 3.97, 39.62], [-2.16, 5.64, 38.62], [-11.92, 6.21, 37.63], [-1.68, 3.93, 37.08], [-11.44, 4.5, 36.09], [-11.92, 6.22, 35.05], [-1.68, 3.93, 34.53], [-2.16, 5.64, 33.49], [-11.89, 6.13, 32.56], [-1.7, 3.93, 31.99], [-11.46, 4.56, 31.07], [-12.03, 6.19, 30.04], [-1.49, 4.01, 29.44], [-1.67, 5.82, 28.34], [-11.51, 6.59, 27.35]], "largest_force_eV_per_A": 0.078}, "notes_on_the_results": {"warnings": ["The joined cell has rearranged, moving an atom of O in Nd₂O₃ by 1.5 Å and an atom of O in HfO₂ by 1.9 Å, and another search could end elsewhere."]}, "run_times": ["structure search with the learned potential PET-MAD and D3 (231 atoms): 640 s on 16 vCPUs (AMD EPYC).", "r²SCAN+rVV10 potentials and edges of a bulk crystal in our DFT code, 2 runs (5 to 6 atoms): 4 to 8 s each on 16 vCPUs (AMD EPYC).", "HSE06 band edges of a bulk crystal in our DFT code (5 atoms): 29 s on 16 vCPUs (AMD EPYC).", "HSE06 band edges of a bulk crystal in our DFT code (6 atoms): 7 s on 16 vCPUs (AMD EPYC).", "r²SCAN+rVV10 relaxation of a slab in our DFT code, 3 runs (105 to 231 atoms): 104 to 1,839 s each on 16 vCPUs (AMD EPYC, Intel Xeon).", "r²SCAN+rVV10 single point of a slab in our DFT code, 3 runs (105 to 231 atoms): 69 to 731 s each on 16 vCPUs (AMD EPYC, Intel Xeon)."]}